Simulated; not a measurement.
{"formula": "Ni3As", "space_group": "Cmcm", "property": "orbital make-up of the electronic states", "method": {"name": "r²SCAN, with Löwdin's projections of the states", "program": "our DFT code", "known_error": "In our tests on 61 crystals, our DFT code and VASP agreed within 0.05 eV on a centre and 1 point on a share nine times in ten, but another choice of orbitals often changes a share by 10 to 60% of itself, and typically moves a centre by 0.1 eV, or by 0.3 for an early metal's d and 0.7 for a metal's p."}, "notes": ["Our DFT code projects the states on free atoms' orbitals, made orthogonal by Löwdin's method, and our own script averages over energy, so counts and shares are approximate.", "A shell's centre is the mean energy of the middle 80% of its filled states, over all its element's atoms, and its marks are the means around their 10% and 90% points. Its count includes its share of the bonds, so a formally empty shell has one too.", "Energies are from the Fermi level, and states are counted down to −12 eV, or −17 for As 4s and As 4p. A shell may have gaps between its marks, so its centre is a mean and needn't be a level. Weight in a distant band can pull a mark far out, and the centre too.", "Densities of states are of both spins, and are converged to about 5%, except beside narrow peaks and in dips. Those at the Fermi level are averaged over about 0.1 eV, so beside a steep edge they take in its tail.", "The rest of the states lies in shells that aren't named, such as most elements' outer s, or in no orbital, as between the atoms. Most metals' empty p shells aren't projected on, so their neighbours' counts and shares take in part of that weight."], "caution": "The crystal's structure or ground state is in some doubt; see the notes after the results.", "structure": {"cell": {"a": 3.542, "b": 15.044, "c": 3.555}, "sites": [["Ni", "4c", 0, 0.0576, 0.25], ["Ni", "4c", 0, 0.4403, 0.25], ["Ni", "4c", 0, 0.8111, 0.25], ["As", "4c", 0, 0.6595, 0.25]], "relaxed_in": "r²SCAN", "starting_structure": "a guess, made by putting other elements into another crystal's structure, and relaxing or resizing it with learned potentials"}, "values": {"filled_shells": {"Ni 3d": {"electrons_per_atom": 8.9, "centre_eV": -2.03, "lower_mark_eV": -4.0, "upper_mark_eV": -0.6}, "As 4s": {"electrons_per_atom": 1.7, "centre_eV": -12.54, "lower_mark_eV": -13.8, "upper_mark_eV": -6.5}, "As 4p": {"electrons_per_atom": 3.8, "centre_eV": -5.29, "lower_mark_eV": -7.3, "upper_mark_eV": -2.3}}, "states_at_the_fermi_level_per_eV_per_atom": 0.7, "mean_states_per_eV_per_atom_in_ranges_from_the_fermi_level": {"−1.5 to 0 eV": 1.65, "−0.3 to 0 eV": 0.78, "0 to 0.3 eV": 0.68, "0 to 1.5 eV": 0.5}, "shares_at_the_fermi_level_percent": {"Ni 3d": 80, "As 4p": 12, "As 4s": 2, "the rest": 6}, "states_at_the_fermi_level_per_eV_per_atom_of_its_element": {"Ni 3d": 0.75, "As 4s": 0.054, "As 4p": 0.33}}, "ground_state": {"method": "r²SCAN", "program": "our DFT code", "energy_above_hull_meV_per_atom": 40, "magnetic_order": "ferromagnetic", "kind_of_order_is_decided_in_this_method": false}, "notes_on_the_results": {"notes": ["Within 1.5 eV of the Fermi level the density of states, per eV and atom and averaged over about 0.1 eV, is highest (2.59) at the lower end of that range. Within 1.5 eV of the Fermi level it is lowest (0.39) at +1.15 eV.", "The remaining notes are on the crystal's structure and ground state.", "Another structure of this formula, one built by analogy with a form of Ni₃P, in space group I-4, lies 8 meV per atom below the crystal.", "The magnetic order is undecided, since the lowest states are too close to rank with confidence. DFT often gives a metal weak moments that the real one lacks, so this one's may not be real."]}, "run_times": {"this_property": ["Our DFT code, r²SCAN single point with density of states (8 atoms, 10×10×10 k-mesh, 19×19×19 k-mesh for the density of states, spin-polarised): 3.1 min on 16 vCPUs (Intel Xeon)."]}}